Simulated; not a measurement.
{"reaction": "IrCl3 + H2 → IrH2Cl3", "what": "Oxidative addition in the gas: the metal inserts into the H–H bond of H2.", "about": "One reaction of two uncharged molecules in the gas. The first is a precursor for atomic layer or chemical vapour deposition, a fragment of one or the product of its earlier exchanges, and the other a co-reactant, etchant, by-product or radical that it may meet. Such reactions run where doses overlap, and are only analogues of those on a surface. The reaction was listed by rule, so the same pair may react faster in another way, and its molecules may never have been made. Each is taken as a monomer, though some, such as BH3 and many of Al's, dimerise. Formulas show which atoms are joined, and no multiple bonds.", "method": {"program": "PySCF 2.15.1, in Gaussian basis sets with density fitting. Elements beyond Kr have scalar-relativistic core potentials, and lighter ones no relativity.", "search": "The learned potential OrbMol-v2 searched each molecule's shapes, conformers and spins. It sought the path from random guesses with the bonds half made, and by drawing the free molecules together, and followed each saddle down on both sides. Isomers of one complex are taken to interconvert freely.", "structures": "The lowest few forms of each molecule and the lowest path's saddles were relaxed in ωB97X-D3(BJ), in def2-TZVP with def2-SVP on C and H. So were that path's intermediates, and the reactants' complex and the deepest one where the potential binds them by over 34 kJ/mol, in one whole spin. That functional also gave the harmonic vibrations (by finite differences), the dipoles, the Mayer bond orders and the Hirshfeld charges, whose free atoms are spherical, spin-restricted Hartree–Fock ones.", "energies": "Single points on those structures in def2-TZVPD, with no counterpoise correction. ωB97M-V is the main method, and each molecule has the spin that is lowest in it. Open shells are unrestricted, and so is a singlet saddle, pair's complex or molecule with a partly filled d shell, where ωB97X-D3(BJ) finds that lower. Those states were tested for stability only in that functional, from which the others start. The d⁰ molecules of Cr, Ru and Os were tested too, unless a doubt says otherwise, but are taken as open shells only where all four functionals prefer that by 8 kJ/mol or more, since exact exchange favours it. Other singlet molecules are restricted and untested. r²SCAN has no exact exchange, and usually puts barriers too low. Spin–orbit coupling is left out, but for the levels of free O, OH and halogen atoms, which are from separate first-order PBE0 runs in our DFT code.", "CCSD(T)": "On restricted Hartree–Fock orbitals with a frozen core, in def2-TZVPP, plus MP2's change on going to def2-QZVPP. It isn't extrapolated to a complete basis. Transition metals' outer s and p shells, and the d shells of Ga to Br and In to I, are correlated in these valence bases with no counterpoise correction, which overbinds their saddles and complexes (by up to 26 kJ/mol, or 39%, in a few tests in MP2).", "thermal_terms": "Ideal gases at 1 bar, of rigid rotors with unscaled harmonic vibrations, each in one conformer. The entropy of modes under about 100 cm⁻¹ is damped by Grimme's formula. All the methods share these terms.", "rates": "Transition-state theory from the free reactants over each saddle, with Eckart's tunnelling. That is in series with their meeting, as hard spheres 5 Å across, and with the products' parting, by detailed balance with such a meeting (or for a single product, with its falling apart at kT/h). They're forward rates, in the limit of high pressure, with any complex in a steady state. An error of 10 kJ/mol changes one eightfold at 300 °C. The shared entropies' error can be tenfold too, and isn't in the spread."}, "known_errors": ["Against measurements on small molecules, ωB97M-V missed three of our five marks. Its reaction enthalpies are off by 7 kJ/mol on average (8%) in 27 cases with no transition metal, which passed, and by 20 (24%) in 14 with one, which missed. Its 16 rates of abstraction are off threefold on average, which passed. Its 12 other rates are off twentyfold, and their changes between like cases by 106%, which missed. The worst are its only two of transition metals: Ti(NMe2)4 with NH3 is ten million times too slow, for no known reason, and Fe(CO)4 with H2, which changes spin, 20,000 times too fast. Its 20 activation energies are off by 7 kJ/mol (42%), which missed. In that order CCSD(T), which lacks that Ti case, is off by 6%, 16%, elevenfold, eightfold and 21%. Four more cases have no calculated rate. Nearly all the rates are of silanes and germanes, and none is of Mo, W, Ru, Rh or Ir, nor of an exchange between centres, a silylation, an addition to an oxo or a transfer of O.", "In 47 random cases with a rate, most of them small, a separate search from other random starts gave one over ten times higher in 1 (2%), by 300,000 times, and over ten times lower in 2.", "DFT refines only the potential's lowest saddle for a stage, unless that fails. "], "molecules": {"IrCl3": {"spin": "triplet", "other_spins_over_it_kJ_mol": {"singlet": {"ωB97M-V": 14.1, "PW6B95-D3(BJ)": 18.3, "PBE0-D3(BJ)": 24.4, "r²SCAN-D4": 32.8}}, "charges_e": ["Ir +0.28"], "dipole_D": 1.08, "symmetry_number": 2}, "H2": {"spin": "singlet", "reacting_bonds": ["H–H 0.76 Å, order 1.00"], "dipole_D": 0.0, "symmetry_number": 2}, "IrH2Cl3": {"spin": "singlet", "other_spins_over_it_kJ_mol": {"triplet": {"ωB97M-V": 27.2, "PW6B95-D3(BJ)": 22.5, "PBE0-D3(BJ)": 16.3, "r²SCAN-D4": 7.2}}, "reacting_bonds": ["Ir–H 1.53 Å, order 0.88"], "charges_e": ["Ir +0.30"], "dipole_D": 1.68, "symmetry_number": 1}}, "the_parted_bond_in_the_product": "H–H 1.73 Å, order 0.06", "reaction_enthalpy_at_298_K_kJ_mol": {"ωB97M-V": -51.6, "PW6B95-D3(BJ)": -45.0, "PBE0-D3(BJ)": -56.1, "r²SCAN-D4": -55.1, "CCSD(T)": -66.3, "range": "21.3 kJ/mol, 39% of their mean size", "signs": "agree"}, "of_which_zero_point_kJ_mol": 17.3, "reaction_entropy_at_298_K_J_mol_K": -116.7, "ωB97M-V_reaction_free_energy_at_1_bar_kJ_mol": {"100 °C": -7.9, "200 °C": 4.1, "300 °C": 16.1, "400 °C": 28.2}, "paths": [{"whole_spin": "singlet", "tries": 192, "path": "The lowest found, which DFT didn't confirm whole, so it has no rate. A lower one may exist.", "stages": [{"no_saddle_in_DFT": "The potential has one between the reactants' complex and an intermediate with both the old and the new bonds. DFT converged one from it, but its descents didn't reach those minima.", "electronic_energy_of_the_potentials_saddle_over_the_free_reactants_kJ_mol": {"ωB97M-V": 9.5, "PBE0-D3(BJ)": 21.3, "r²SCAN-D4": 31.0, "range": "21.5 kJ/mol, 104% of their mean size", "signs": "agree"}}, {"saddle_between": "an intermediate with both the old and the new bonds and the product, by descents in DFT", "imaginary_mode_cm-1": "373i", "enthalpy_over_the_free_reactants_at_298_K_kJ_mol": {"ωB97M-V": -29.2, "PW6B95-D3(BJ)": -22.4, "PBE0-D3(BJ)": -33.8, "r²SCAN-D4": -33.9, "CCSD(T)": -41.0, "range": "18.6 kJ/mol, 58% of their mean size", "signs": "agree"}, "of_which_zero_point_kJ_mol": 13.9, "entropy_at_298_K_J_mol_K": -121.7, "parting": ["H–H 1.32 Å, order 0.18"], "forming": ["Ir–H 1.58 Å, order 0.69", "Ir–H 1.55 Å, order 0.80"], "charge_on_the_first_reactants_atoms_e": -0.1, "structure_Å": "Ir 0.00 0.00 0.00; Cl 0.82 1.34 1.55; Cl -2.02 -0.93 0.39; Cl 0.85 -1.91 -0.76; H 1.41 0.42 -0.58; H 0.35 0.93 -1.19"}]}, {"whole_spin": "triplet", "tries": 192, "path": "The lowest found. A lower one may exist.", "stages": [{"no_barrier": "On the potential the free reactants can fall together into an intermediate with both the old and the new bonds with no barrier. ωB97X-D3(BJ) single points at 20 places on that approach, from +2 to -73 kJ/mol over those molecules in their lowest spins, show none over 4 kJ/mol, though one between two of them wouldn't show, and that functional and basis tend to bind more than ωB97M-V does."}, {"saddle_between": "an intermediate with both the old and the new bonds and the product, by descents in DFT", "imaginary_mode_cm-1": "1830i", "enthalpy_over_the_free_reactants_at_298_K_kJ_mol": {"ωB97M-V": -6.4, "PW6B95-D3(BJ)": -10.5, "PBE0-D3(BJ)": -27.1, "r²SCAN-D4": -43.4, "CCSD(T)": -14.5, "range": "37.0 kJ/mol, 182% of their mean size", "signs": "agree"}, "of_which_zero_point_kJ_mol": 11.3, "entropy_at_298_K_J_mol_K": -107.5, "parting": ["H–H 2.21 Å, order 0.00"], "forming": ["Ir–H 1.57 Å, order 0.87", "Ir–H 1.55 Å, order 0.91"], "charge_on_the_first_reactants_atoms_e": -0.08, "spin_on_them": 1.94, "structure_Å": "Ir 0.00 0.00 0.00; Cl -1.51 -0.41 1.61; Cl 1.04 0.19 -1.96; Cl 1.38 1.24 1.31; H -1.26 0.14 -0.92; H -0.07 -1.54 -0.13"}], "lowest_complexes_found": [{"what": "an intermediate with both the old and the new bonds", "enthalpy_over_the_free_reactants_at_298_K_kJ_mol": {"ωB97M-V": -57.5, "PW6B95-D3(BJ)": -58.2, "PBE0-D3(BJ)": -71.7, "r²SCAN-D4": -76.5, "range": "19.0 kJ/mol, 29% of their mean size", "signs": "agree"}, "entropy_at_298_K_J_mol_K": -126.8, "parting": ["H–H 0.89 Å, order 0.56"], "forming": ["Ir–H 1.73 Å, order 0.39", "Ir–H 1.73 Å, order 0.39"], "charge_on_the_first_reactants_atoms_e": -0.15, "spin_on_them": 2.0}]}], "rates": {"whole_spin": "triplet", "°C": [100, 200, 300, 400], "log10_rate_constant_cm3_per_molecule_and_s": {"ωB97M-V": [-11.3, -11.3, -11.3, -11.3], "PW6B95-D3(BJ)": [-10.6, -10.7, -10.8, -10.8], "PBE0-D3(BJ)": [-8.9, -9.1, -9.4, -9.6], "r²SCAN-D4": [-8.8, -8.8, -8.8, -8.9], "CCSD(T)": [-10.0, -10.3, -10.4, -10.5], "range": [2.5, 2.5, 2.5, 2.4]}, "ωB97M-V_log10_chance_per_collision": [-2.5, -2.6, -2.6, -2.6], "ωB97M-V_limited_at_300_°C_by": "a saddle", "ωB97M-V_tunnelling_factor_at_the_highest_saddle": [0.63, 0.66, 0.69, 0.71]}, "doubts": ["A single product has to lose its energy in collisions, so at a reactor's low pressure the rate can be far lower, or the product may fall apart in another way.", "An open 5d shell has strong spin–orbit coupling, which is left out, and can move these energies by tens of kJ/mol.", "Some of these results are doubtful; see the notes after them."], "notes_on_the_results": {"doubts": ["In ωB97X-D3(BJ) IrH2Cl3 has a triplet form at least 14 kJ/mol lower, in which a new H–H bond has formed, so it may not last.", "DFT didn't confirm the potential's lowest saddle for a stage of the triplet path, so the one given is from its next, which was up to 39 kJ/mol higher.", "The rate is the triplet path's, which the products in their lowest spins can reach only by a change of spin. That crossing wasn't calculated, and can make it far slower, unless they can first form in that spin at little cost.", "Its highest saddle lies below the free reactants in electronic energy, where transition-state theory overstates the rate."]}, "run_times": ["search over shapes, conformers and spins, with the learned potential OrbMol-v2, 3 runs (2 to 6 atoms): 12 to 24 s each on 4 vCPUs (Intel Xeon).", "ωB97X-D3(BJ) relaxations and vibrations, and single points in four functionals, in PySCF, 2 runs (4 to 6 atoms): 1,897 to 2,136 s each on 16 vCPUs (AMD EPYC).", "ωB97X-D3(BJ) relaxations and vibrations, and single points in four functionals, in PySCF (2 atoms): 8 s on 4 vCPUs (AMD EPYC).", "search for a reaction's path, with the learned potential OrbMol-v2, 4 runs (6 atoms): 86 to 128 s each on 16 vCPUs (AMD EPYC).", "ωB97X-D3(BJ) saddle search and vibrations, and single points in four functionals, in PySCF, 3 runs (6 atoms): 672 to 3,267 s each on 8 vCPUs (AMD EPYC, Intel Xeon).", "CCSD(T) in a triple-zeta basis, and MP2 in that and a quadruple-zeta one, in PySCF, 4 runs (4 to 6 atoms): 226 to 3,097 s each on 8 vCPUs (AMD EPYC).", "ωB97X-D3(BJ) single points along a path, in PySCF (6 atoms): 523 s on 8 vCPUs (Intel Xeon).", "ωB97X-D3(BJ) relaxation of a complex, its vibrations, and single points in four functionals, in PySCF (6 atoms): 444 s on 8 vCPUs (Intel Xeon).", "CCSD(T) in a triple-zeta basis, and MP2 in that and a quadruple-zeta one, in PySCF (2 atoms): 4 s on 4 vCPUs (AMD EPYC)."]}